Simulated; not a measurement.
{"material": "One layer of MoSe₂ on one polar layer of CuBiP₂Se₆, in both of its polarities", "series": ["One layer of a semiconductor on one of CuBiP₂Se₆: the semiconductor, and with it the polar layer's strain changes", "One layer of MoSe₂ on one polar layer: the polar layer, and with it that layer's strain changes"], "method": "Plane-wave PAW DFT in VASP, with static nuclei and a dipole correction, for a free-standing stack. It's relaxed in r²SCAN+rVV10 at 600 eV and 6×6 k-points, and again in each of rev-vdW-DF2 and optB86b-vdW, on that method's own lattice. The cell has 2×2 of the semiconductor, on its own lattice, over 1×1 of the polar layer, which is strained to fit it. Their lattices are 0° apart. HSE06-D3(BJ) gives single points on the r²SCAN+rVV10 structures, at 450 eV and 3×3 k-points. Levels are generalised Kohn–Sham ones, on the mesh and the lines of symmetry, or for HSE06 on its mesh and at the main method's edges and valleys. Spin–orbit coupling is left out unless it's named, and starts with spin were tried in r²SCAN+rVV10. Each layer's type of structure is assumed, and it may never have been made in that form. In each polarity, every registry in which the layers share a threefold axis was roughly relaxed in rev-vdW-DF2, with the semiconductor as it is and turned by 60°, and all methods take the lowest. No lower symmetry was tried. The FFT grids are set by hand, so that compared runs share them, and VASP warns wherever one is under its accurate size.", "definitions": "The binding energy is against the layers alone on the same lattice, per area of one interface, and a spacing is between the facing planes of atoms. The potential's step is the electrostatic potential in the vacuum above less that below, and so is positive where the dipole points up. An electron's vacuum level is that much higher below than above. The polarisation is the dipole per area, which is ε₀ times the step. The moved electrons are those that cross the middle of a gap as the layers are put together. A layer's edge is its highest filled or lowest empty state that lies mostly on its atoms, and is null if under 70% of that state does, if it may be a nearly free state, if the filled and empty bands cross, or if none was among the calculated bands.", "known_errors": ["These junctions weren't checked against measurements. The polar layer's strain moves its band edges, and a real junction would have a moiré in its place.", "These methods' gaps, HSE06's included, are usually under a free layer's quasiparticle gap, so they can close the gap, and move charge across it, where a real junction wouldn't.", "That coupling would move an edge on those atoms by tenths of an eV, and usually narrow the gap."], "doubts": ["HSE06-D3(BJ)'s energy between the polarities is probably too large. In the first four junctions with Cu it was about twice r²SCAN+rVV10's, and nearly all from D3's pairwise term."], "layers_from_the_bottom": [{"layer": "CuBiP₂Se₆", "structure": "of CuInP₂S₆'s type", "r²SCAN+rVV10": {"own_lattice_constant_A": 6.558, "strain_percent": 0.71, "size_of_its_own_step_V": 0.281}}, {"layer": "MoSe₂", "structure": "trigonal prismatic (H)", "r²SCAN+rVV10": {"own_lattice_constant_A": 3.302, "strain_percent": 0.0, "size_of_its_own_step_V": 0.0}}], "polarities": {"its dipole towards the semiconductor, which lies on its side with the Cu": {"binding_energy_meV_per_A2": {"r²SCAN+rVV10": 17.22}, "spacing_A": {"r²SCAN+rVV10": 3.38, "rev-vdW-DF2": 3.29, "optB86b-vdW": 3.3}, "potential's_step_V": {"r²SCAN+rVV10": 0.265, "rev-vdW-DF2": 0.298, "optB86b-vdW": 0.305, "HSE06-D3(BJ)": 0.286}, "electrons_moved_up_to_the_semiconductor_1e12_per_cm2": {"r²SCAN+rVV10": [0.69]}, "gap_eV": {"r²SCAN+rVV10": 1.542, "rev-vdW-DF2": 1.149, "optB86b-vdW": 1.166, "HSE06": 1.925}, "valence_and_conduction_edges_against_the_vacuum_above_eV": {"r²SCAN+rVV10": [-5.582, -4.041], "rev-vdW-DF2": [-5.539, -4.39], "optB86b-vdW": [-5.487, -4.322], "HSE06": [-5.732, -3.807]}, "their_places_in_the_common_cell's_folded_zone": {"r²SCAN+rVV10": ["K, with 0% and 100% on the layers from the bottom", "Γ, with 96% and 4% on the layers from the bottom"], "HSE06": ["K, with 0% and 100% on the layers from the bottom", "Γ, with 97% and 3% on the layers from the bottom"]}, "alignment": {"r²SCAN+rVV10": "staggered, with the valence edge on the semiconductor and the conduction edge on the polar layer", "rev-vdW-DF2": "staggered, with the valence edge on the semiconductor and the conduction edge on the polar layer", "optB86b-vdW": "staggered, with the valence edge on the semiconductor and the conduction edge on the polar layer", "HSE06": "staggered, with the valence edge on the semiconductor and the conduction edge on the polar layer"}, "semiconductor's_valence_and_conduction_edges_over_the_polar_layer's_eV": {"r²SCAN+rVV10": [null, 0.041], "rev-vdW-DF2": [null, 0.364], "optB86b-vdW": [0.118, 0.355], "HSE06": [null, 0.001]}, "semiconductor's_edges_against_the_vacuum_below_the_polar_layer_eV": {"r²SCAN+rVV10": [-5.847, -4.265], "rev-vdW-DF2": [-5.837, -4.324], "optB86b-vdW": [-5.794, -4.273], "HSE06": [-6.018, -4.091]}}, "its dipole away from the semiconductor, which lies on its side without the Cu": {"binding_energy_meV_per_A2": {"r²SCAN+rVV10": 16.17}, "spacing_A": {"r²SCAN+rVV10": 3.43, "rev-vdW-DF2": 3.35, "optB86b-vdW": 3.36}, "potential's_step_V": {"r²SCAN+rVV10": -0.314, "rev-vdW-DF2": -0.346, "optB86b-vdW": -0.344, "HSE06-D3(BJ)": -0.295}, "electrons_moved_up_to_the_semiconductor_1e12_per_cm2": {"r²SCAN+rVV10": [1.13]}, "gap_eV": {"r²SCAN+rVV10": 1.196, "rev-vdW-DF2": 0.707, "optB86b-vdW": 0.726, "HSE06": 1.572}, "valence_and_conduction_edges_against_the_vacuum_above_eV": {"r²SCAN+rVV10": [-5.579, -4.383], "rev-vdW-DF2": [-5.534, -4.826], "optB86b-vdW": [-5.482, -4.756], "HSE06": [-5.728, -4.156]}, "their_places_in_the_common_cell's_folded_zone": {"r²SCAN+rVV10": ["K, with 0% and 100% on the layers from the bottom", "Γ, with 98% and 2% on the layers from the bottom"], "HSE06": ["K, with 0% and 100% on the layers from the bottom", "Γ, with 99% and 1% on the layers from the bottom"]}, "alignment": {"r²SCAN+rVV10": "staggered, with the valence edge on the semiconductor and the conduction edge on the polar layer", "rev-vdW-DF2": "staggered, with the valence edge on the semiconductor and the conduction edge on the polar layer", "optB86b-vdW": "staggered, with the valence edge on the semiconductor and the conduction edge on the polar layer", "HSE06": "staggered, with the valence edge on the semiconductor and the conduction edge on the polar layer"}, "semiconductor's_valence_and_conduction_edges_over_the_polar_layer's_eV": {"r²SCAN+rVV10": [0.491, 0.383], "rev-vdW-DF2": [0.483, null], "optB86b-vdW": [0.483, null], "HSE06": [0.656, 0.352]}, "semiconductor's_edges_against_the_vacuum_below_the_polar_layer_eV": {"r²SCAN+rVV10": [-5.264, -3.685], "rev-vdW-DF2": [-5.188, null], "optB86b-vdW": [-5.138, null], "HSE06": [-5.433, -3.509]}}}, "changes_as_the_dipole_turns_towards_the_semiconductor": {"energy_meV_per_A2": {"r²SCAN+rVV10": -1.05, "rev-vdW-DF2": -1.03, "optB86b-vdW": -1.05, "HSE06-D3(BJ)": -2.74}, "methods_agree_on_the_lower_polarity": "yes", "potential's_step_V": {"r²SCAN+rVV10": 0.58, "rev-vdW-DF2": 0.644, "optB86b-vdW": 0.65, "HSE06-D3(BJ)": 0.581}, "mean_electrostatic_potential_at_the_semiconductor's_atoms_over_the_polar_layer's_V": {"r²SCAN+rVV10": 0.3, "rev-vdW-DF2": 0.343, "optB86b-vdW": 0.346, "HSE06": 0.302}, "semiconductor's_valence_edge_over_the_polar_layer's_eV": {"optB86b-vdW": -0.364}, "semiconductor's_conduction_edge_over_the_polar_layer's_eV": {"r²SCAN+rVV10": -0.342, "HSE06": -0.351, "methods_agree_on_the_sign": "yes"}}, "r²SCAN+rVV10_structure_with_the_dipole_towards_the_semiconductor": {"cell_A": [[5.7196, -3.3022, 0.0], [5.7196, 3.3022, 0.0], [0.0, 0.0, 25.0]], "fractional_positions": {"Cu": "0.0000 0.0000 0.4203", "Bi": "0.3333 0.3333 0.3539", "P": "0.6667 0.6667 0.4080; 0.6667 0.6667 0.3175", "Se": "0.6534 0.9908 0.4374; 0.3275 0.9587 0.2944; 0.3558 0.6534 0.4374; 0.7138 0.3275 0.2944; 0.9908 0.3558 0.4374; 0.9587 0.7138 0.2944; 0.1683 0.1650 0.5728; 0.1674 0.1660 0.7057; 0.1650 0.6667 0.5728; 0.1660 0.6666 0.7057; 0.6667 0.1683 0.5728; 0.6666 0.1674 0.7057; 0.6667 0.6667 0.5726; 0.6667 0.6667 0.7057", "Mo": "0.0000 0.0000 0.6393; 0.9998 0.4992 0.6392; 0.5010 0.9998 0.6392; 0.4992 0.5010 0.6392"}}, "run_times": ["r²SCAN+rVV10 relaxation in VASP, 2 runs (3 atoms): 43 to 107 s each on 8 vCPUs (AMD EPYC).", "r²SCAN+rVV10 relaxation in VASP, 4 runs (10 atoms): 588 to 2,035 s each on 16 vCPUs (AMD EPYC).", "rev-vdW-DF2 relaxation in VASP (3 atoms): 89 s on 8 vCPUs (AMD EPYC).", "rev-vdW-DF2 relaxation in VASP, 2 runs (10 atoms): 419 to 658 s each on 16 vCPUs (AMD EPYC).", "rev-vdW-DF2 relaxation in VASP, 14 runs (22 atoms): 391 to 1,706 s each on 32 vCPUs (AMD EPYC, Intel Xeon).", "r²SCAN+rVV10 relaxation in VASP, 2 runs (22 atoms): 653 to 1,598 s each on 32 vCPUs (AMD EPYC, Intel Xeon).", "r²SCAN+rVV10 single point and bands in VASP, 2 runs (22 atoms): 908 to 1,039 s each on 32 vCPUs (AMD EPYC).", "r²SCAN+rVV10 single points in VASP (12 atoms): 416 s on 16 vCPUs (AMD EPYC).", "rev-vdW-DF2 single point and bands in VASP, 2 runs (22 atoms): 730 to 1,066 s each on 32 vCPUs (AMD EPYC, Intel Xeon).", "rev-vdW-DF2 single point and bands with spin–orbit coupling in VASP, 2 runs (22 atoms): 2,562 to 3,858 s each on 32 vCPUs (AMD EPYC).", "rev-vdW-DF2 single points in VASP (12 atoms): 314 s on 8 vCPUs (AMD EPYC).", "optB86b-vdW relaxation in VASP (3 atoms): 77 s on 8 vCPUs (AMD EPYC).", "optB86b-vdW relaxation in VASP, 2 runs (10 atoms): 364 to 1,061 s each on 16 vCPUs (AMD EPYC).", "optB86b-vdW relaxation in VASP, 2 runs (22 atoms): 633 to 1,001 s each on 32 vCPUs (AMD EPYC, Intel Xeon).", "optB86b-vdW single point and bands in VASP, 2 runs (22 atoms): 660 to 909 s each on 32 vCPUs (AMD EPYC).", "optB86b-vdW single points in VASP (12 atoms): 761 s on 8 vCPUs (AMD EPYC).", "r²SCAN+rVV10 single points with spin in VASP, 2 runs (22 atoms): 2,564 to 5,659 s each on 32 vCPUs (Intel Xeon).", "r²SCAN+rVV10 single points of the layers, together and alone, in VASP, 2 runs (22 atoms): 565 to 713 s each on 32 vCPUs (AMD EPYC).", "HSE06-D3(BJ) single point in VASP, 2 runs (22 atoms): 898 to 1,369 s each on 32 vCPUs (AMD EPYC)."]}